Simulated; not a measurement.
{"material": "amorphous Si₈₀Sr₂₀ oxide", "family": "silicate, aluminate and oxynitride glasses", "design": {"Al": 0, "Mg": 0, "Sr": 20, "La": 0, "Y": 0, "Sc": 0, "Ta": 0, "Ti": 0, "nitrogen": 0}, "nominal_atomic_percent": {"Si": 28.57, "Sr": 7.14, "O": 64.29}, "method": "One small cell of this glass, which a learned potential quenched from the melt. r²SCAN in the DFT code relaxed the atoms without spin, in a cell whose volume the potential had set, and HSE06 was run on the result. A gap lies between a cell's highest filled and lowest empty levels at Γ, so tail and defect states count. The formation energy is from the elements' crystals and O₂ and N₂ molecules, with no correction. The quench is many orders of magnitude faster than any real melt's, and the glass has no hydrogen or pores, so a deposited film may be denser or lighter. This composition may crystallise or unmix when it is really melted.", "check_against_measurements": "None of these values has been checked against measurements.", "atoms_in_the_cell": {"O": 52, "Si": 23, "Sr": 6}, "shows_crystalline_order": false, "formation_energy_ev_per_atom": -2.995, "r2scan_gap_ev": 4.335, "hse06_gap_ev": 5.411, "relaxation": {"converged": true, "steps": 7, "energy_change_ev": -0.132, "largest_force_left_ev_per_angstrom": 0.058}, "structure_from_the_learned_potential": {"cubic_cell_side_angstrom": 10.701, "positions_angstrom": {"O": [[5.947, 3.225, 7.428], [5.682, 4.989, 3.843], [8.596, 1.626, 9.642], [5.181, 8.899, 9.793], [1.672, 2.653, 10.625], [3.786, 4.135, 2.241], [4.3, 2.406, 9.485], [6.421, 0.459, 5.845], [2.89, 5.497, 6.438], [0.549, 8.414, 1.628], [7.39, 7.017, 4.508], [8.314, 4.91, 3.14], [5.318, 9.201, 7.174], [0.587, 7.888, 8.03], [7.251, 0.291, 2.841], [9.796, 8.107, 3.814], [1.53, 3.405, 3.37], [7.529, 9.931, 10.368], [3.133, 8.169, 8.167], [0.248, 5.397, 6.917], [0.073, 2.266, 8.439], [7.393, 7.375, 9.798], [9.404, 7.293, 6.243], [6.344, 8.217, 1.43], [9.092, 2.249, 2.5], [1.516, 3.337, 5.975], [3.918, 10.258, 5.141], [8.071, 9.345, 5.408], [8.795, 1.1, 4.78], [6.151, 5.023, 10.38], [7.514, 4.553, 5.597], [10.267, 4.344, 10.128], [3.878, 3.063, 4.596], [1.939, 1.16, 4.752], [3.955, 7.533, 4.908], [8.591, 3.032, 7.264], [2.347, 5.732, 3.843], [7.484, 5.313, 8.11], [1.743, 5.355, 1.253], [6.324, 0.931, 8.75], [5.852, 2.567, 2.85], [6.691, 1.59, 0.63], [8.865, 0.494, 7.267], [1.445, 9.515, 3.94], [5.276, 6.707, 8.412], [4.315, 1.095, 7.196], [1.665, 10.018, 9.314], [9.928, 10.443, 2.796], [4.71, 0.271, 1.963], [1.818, 4.209, 8.571], [1.314, 7.339, 5.573], [1.745, 9.897, 6.605]], "Si": [[8.029, 0.179, 5.891], [4.835, 3.681, 3.418], [7.318, 4.05, 7.132], [7.226, 5.393, 4.194], [6.602, 8.577, 10.634], [2.739, 6.601, 5.172], [5.189, 2.005, 8.248], [2.254, 4.729, 2.606], [2.291, 2.713, 4.673], [7.259, 0.771, 10.037], [9.256, 1.829, 8.153], [0.699, 3.341, 9.574], [8.691, 7.935, 4.948], [1.675, 4.594, 7.007], [6.567, 6.062, 9.243], [4.726, 8.244, 8.36], [2.245, 10.299, 5.11], [8.801, 0.824, 3.117], [6.038, 1.124, 2.083], [0.214, 7.019, 6.689], [4.982, 10.579, 6.365], [0.143, 9.091, 2.988], [1.773, 9.1, 8.055]], "Sr": [[3.664, 4.465, 10.392], [5.394, 8.775, 3.479], [8.246, 3.814, 0.861], [0.252, 6.795, 10.695], [9.744, 3.483, 4.559], [2.981, 0.674, 0.021]]}}, "structure_relaxed_by_dft": {"cubic_cell_side_angstrom": 10.701, "positions_angstrom": {"O": [[5.91, 3.255, 7.492], [5.682, 5.01, 3.847], [8.609, 1.584, 9.672], [5.152, 8.891, 9.771], [1.627, 2.672, 10.643], [3.815, 4.134, 2.228], [4.266, 2.357, 9.505], [6.431, 0.435, 5.831], [2.909, 5.515, 6.472], [0.62, 8.471, 1.648], [7.399, 7.011, 4.512], [8.318, 4.911, 3.175], [5.285, 9.223, 7.166], [0.583, 7.867, 7.994], [7.261, 0.301, 2.791], [9.824, 8.064, 3.793], [1.564, 3.395, 3.353], [7.478, 9.927, 10.427], [3.117, 8.156, 8.152], [0.271, 5.374, 6.886], [0.05, 2.269, 8.454], [7.349, 7.379, 9.804], [9.408, 7.245, 6.221], [6.257, 8.181, 1.415], [9.127, 2.254, 2.488], [1.563, 3.342, 5.974], [3.923, 10.288, 5.129], [8.142, 9.348, 5.395], [8.759, 1.127, 4.765], [6.137, 5.013, 10.335], [7.496, 4.52, 5.61], [10.246, 4.384, 10.112], [3.91, 3.05, 4.575], [1.935, 1.175, 4.759], [3.999, 7.521, 4.934], [8.539, 3.028, 7.336], [2.41, 5.709, 3.862], [7.485, 5.341, 8.095], [1.768, 5.364, 1.261], [6.328, 0.936, 8.747], [5.901, 2.594, 2.833], [6.678, 1.619, 0.614], [8.866, 0.497, 7.261], [1.464, 9.52, 3.961], [5.264, 6.71, 8.382], [4.323, 1.105, 7.192], [1.597, 9.944, 9.34], [9.93, 10.44, 2.84], [4.707, 0.297, 1.957], [1.814, 4.216, 8.583], [1.34, 7.32, 5.547], [1.761, 9.897, 6.615]], "Si": [[8.044, 0.178, 5.883], [4.863, 3.686, 3.401], [7.29, 4.052, 7.16], [7.226, 5.388, 4.221], [6.548, 8.575, 10.636], [2.783, 6.59, 5.188], [5.174, 1.998, 8.277], [2.289, 4.728, 2.6], [2.32, 2.722, 4.668], [7.251, 0.762, 10.051], [9.237, 1.818, 8.179], [0.672, 3.36, 9.586], [8.711, 7.912, 4.933], [1.703, 4.591, 7.017], [6.548, 6.07, 9.22], [4.709, 8.243, 8.339], [2.248, 10.319, 5.128], [8.795, 0.839, 3.103], [6.033, 1.137, 2.062], [0.23, 6.99, 6.658], [4.979, 10.591, 6.357], [0.158, 9.097, 3.008], [1.76, 9.082, 8.052]], "Sr": [[3.693, 4.435, 10.382], [5.327, 8.802, 3.42], [8.233, 3.823, 0.851], [0.354, 6.868, 10.698], [9.764, 3.491, 4.507], [2.838, 0.653, 0.076]]}}, "run_times": ["a learned potential's quench at 7 K/ps in LAMMPS, 4 melts to a run, 4 runs (398 to 400 atoms): 2,931 to 3,392 s each on 4 vCPUs (AMD EPYC, Intel Xeon).", "a learned potential's quench of 6 small cells in LAMMPS (81 atoms): 222 s on 4 vCPUs (AMD EPYC).", "r²SCAN relaxation, 6 runs (79 to 81 atoms): 47 to 83 s each on 16 vCPUs (Intel Xeon).", "r²SCAN single point, 6 runs (79 to 81 atoms): 5 to 17 s each on 16 vCPUs (AMD EPYC, Intel Xeon).", "HSE06 single point, 6 runs (79 to 81 atoms): 14 to 34 s each on 16 vCPUs (Intel Xeon)."]}